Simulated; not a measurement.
{"series": "Pairs of S on a site of As with a defect on a site of Ga in zinc-blende GaAs, at the charge 0", "what_changes": "the partner", "about": "These values are gathered from the members' own records, and the series may have further members that aren't given here. A pair of members is compared in the methods that have both. The methods disagree on it if two put it in opposite orders, each by more than any stated margin, and it's otherwise too close to tell if one is within that margin. Signs are counted likewise. A percentage is null where the mean size is within the margin. Agreement between methods doesn't show that they're right.", "quantities": [{"quantity": "the relaxation volume, in Å³", "methods_and_checks": ["Plane-wave PAW DFT, from supercells' stresses, with each method on its own lattice. Against measurements, and as a share of their mean size, HSE06 missed the volumes of 12 dopants in Si, Ge, GaAs and diamond by 20% on average, the pressure shifts of 16 levels in Si, Ge, GaAs and InP by 19%, and the traceless dipoles of 6 defects in Si and diamond by 26%, with every clear sign right. Most of those levels' shifts are largely the band's own. No other host was checked, and so no oxide or nitride."], "members": [{"member": "Be on a site of Ga", "HSE06": -17.0, "DD-r²SCAN": -15.9, "r²SCAN": -16.2}, {"member": "Cu on a site of Ga", "HSE06": -9.1, "DD-r²SCAN": -9.4, "r²SCAN": -10.0}, {"member": "Mg on a site of Ga", "HSE06": 2.3, "DD-r²SCAN": 2.6, "r²SCAN": 2.6}, {"member": "Sn on a site of Ga", "HSE06": 11.0, "DD-r²SCAN": 11.7, "r²SCAN": 12.0}, {"member": "Zn on a site of Ga", "HSE06": -4.4, "DD-r²SCAN": -4.6, "r²SCAN": -4.9}, {"member": "a vacancy of Ga", "HSE06": -14.1, "DD-r²SCAN": -14.0, "r²SCAN": -15.1}], "agreement": {"margin": 0.7, "all methods": {"on_each_member's_sign": {"agree": 6, "disagree": 0}, "on_each_pair's_order": {"agree": 15, "disagree": 0}}, "DD-r²SCAN against HSE06": {"on_each_member's_sign": {"agree": 6, "disagree": 0}, "on_each_pair's_order": {"agree": 15, "disagree": 0}, "mean_difference": 0.283, "mean_absolute_difference_as_percent_of_the_mean_size": 4.7, "mean_absolute_difference_in_changes_between_members_as_percent_of_their_mean_size": 5.1}, "r²SCAN against HSE06": {"on_each_member's_sign": {"agree": 6, "disagree": 0}, "on_each_pair's_order": {"agree": 15, "disagree": 0}, "mean_difference": -0.05, "mean_absolute_difference_as_percent_of_the_mean_size": 7.8, "mean_absolute_difference_in_changes_between_members_as_percent_of_their_mean_size": 8.2}}}]}